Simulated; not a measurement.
{"material": "amorphous Si₈₀Mg₂₀ oxide", "family": "silicate, aluminate and oxynitride glasses", "design": {"Al": 0, "Mg": 20, "Sr": 0, "La": 0, "Y": 0, "Sc": 0, "Ta": 0, "Ti": 0, "nitrogen": 0}, "nominal_atomic_percent": {"Si": 28.57, "Mg": 7.14, "O": 64.29}, "method": "One small cell of this glass, which a learned potential quenched from the melt. r²SCAN in the DFT code relaxed the atoms without spin, in a cell whose volume the potential had set, and HSE06 was run on the result. A gap lies between a cell's highest filled and lowest empty levels at Γ, so tail and defect states count. The formation energy is from the elements' crystals and O₂ and N₂ molecules, with no correction. The quench is many orders of magnitude faster than any real melt's, and the glass has no hydrogen or pores, so a deposited film may be denser or lighter. This composition may crystallise or unmix when it is really melted.", "check_against_measurements": "None of these values has been checked against measurements.", "atoms_in_the_cell": {"Mg": 6, "O": 52, "Si": 23}, "shows_crystalline_order": false, "formation_energy_ev_per_atom": -2.894, "r2scan_gap_ev": 4.003, "hse06_gap_ev": 5.078, "relaxation": {"converged": true, "steps": 9, "energy_change_ev": -0.142, "largest_force_left_ev_per_angstrom": 0.044}, "structure_from_the_learned_potential": {"cubic_cell_side_angstrom": 10.544, "positions_angstrom": {"Mg": [[7.973, 0.444, 8.61], [9.828, 0.403, 3.156], [5.779, 1.132, 6.518], [0.899, 4.244, 4.618], [9.501, 8.472, 8.664], [1.332, 6.917, 7.296]], "O": [[7.423, 4.851, 9.89], [3.854, 4.898, 6.256], [7.563, 1.752, 6.913], [9.416, 10.017, 4.735], [10.527, 8.235, 6.164], [3.592, 0.657, 8.737], [9.928, 4.923, 9.793], [8.708, 2.719, 8.94], [4.744, 8.45, 3.069], [1.937, 8.145, 2.513], [2.975, 9.412, 4.563], [4.244, 8.621, 8.973], [5.285, 3.967, 2.433], [8.556, 7.181, 0.181], [4.237, 5.832, 9.559], [1.948, 2.952, 5.871], [9.277, 9.994, 7.505], [0.522, 6.576, 1.063], [8.58, 9.649, 10.053], [0.561, 5.818, 5.772], [8.171, 4.394, 6.92], [3.067, 4.067, 3.944], [10.321, 3.838, 3.212], [5.781, 5.333, 4.542], [8.555, 1.787, 3.077], [3.29, 10.259, 1.948], [7.055, 8.816, 1.64], [4.574, 2.365, 5.695], [1.474, 2.068, 8.297], [3.125, 4.699, 1.247], [0.855, 0.41, 6.294], [8.532, 6.621, 5.513], [3.484, 3.211, 9.586], [1.811, 5.244, 9.602], [4.539, 9.89, 6.625], [7.792, 4.374, 3.114], [4.475, 7.42, 5.497], [8.86, 3.263, 0.998], [6.08, 0.115, 8.402], [6.349, 7.28, 9.415], [0.415, 7.263, 9.007], [2.538, 8.254, 6.975], [10.09, 2.709, 6.634], [6.38, 6.42, 2.282], [4.68, 7.711, 0.77], [1.026, 0.845, 2.618], [3.344, 2.222, 2.162], [6.228, 6.116, 6.901], [9.82, 8.831, 1.762], [8.414, 6.705, 8.145], [2.008, 1.27, 0.172], [10.328, 7.123, 3.606]], "Si": [[4.797, 7.336, 9.77], [8.939, 3.267, 2.665], [3.573, 8.721, 5.912], [8.598, 2.896, 7.27], [2.323, 1.021, 1.759], [0.972, 1.947, 6.786], [5.75, 7.871, 1.967], [8.753, 3.889, 10.107], [3.502, 3.483, 5.48], [5.035, 5.961, 5.808], [10.116, 9.888, 6.125], [7.662, 6.417, 9.609], [3.215, 9.054, 3.001], [0.505, 6.058, 10.073], [7.818, 5.945, 6.79], [8.453, 8.717, 0.808], [4.617, 10.034, 8.297], [0.414, 7.688, 2.229], [2.665, 1.803, 9.36], [10.1, 6.963, 5.187], [3.695, 3.744, 2.432], [3.216, 4.715, 10.155], [6.346, 5.013, 3.08]]}}, "structure_relaxed_by_dft": {"cubic_cell_side_angstrom": 10.544, "positions_angstrom": {"Mg": [[8.0, 0.436, 8.601], [9.737, 0.509, 3.244], [5.881, 1.162, 6.41], [0.931, 4.261, 4.591], [9.486, 8.46, 8.692], [1.306, 6.937, 7.304]], "O": [[7.426, 4.78, 9.917], [3.882, 4.914, 6.256], [7.666, 1.731, 6.878], [9.384, 10.038, 4.78], [10.528, 8.232, 6.184], [3.688, 0.65, 8.819], [9.914, 4.918, 9.806], [8.757, 2.684, 8.941], [4.666, 8.401, 3.055], [1.868, 8.214, 2.485], [2.917, 9.364, 4.568], [4.348, 8.595, 8.839], [5.308, 3.837, 2.498], [8.576, 7.126, 0.183], [4.206, 5.85, 9.519], [2.001, 2.956, 5.848], [9.361, 10.007, 7.556], [0.513, 6.545, 1.101], [8.513, 9.609, 10.063], [0.577, 5.823, 5.774], [8.227, 4.373, 6.906], [3.083, 4.122, 3.952], [10.34, 3.89, 3.191], [5.78, 5.373, 4.505], [8.494, 1.908, 3.209], [3.275, 10.321, 2.006], [6.992, 8.74, 1.62], [4.644, 2.401, 5.628], [1.575, 2.054, 8.278], [3.234, 4.757, 1.271], [0.881, 0.425, 6.257], [8.549, 6.618, 5.535], [3.504, 3.21, 9.651], [1.802, 5.215, 9.666], [4.478, 9.96, 6.578], [7.813, 4.499, 3.014], [4.49, 7.451, 5.563], [8.896, 3.196, 1.007], [6.139, 0.11, 8.269], [6.365, 7.222, 9.509], [0.412, 7.247, 9.036], [2.509, 8.283, 7.002], [10.168, 2.72, 6.652], [6.178, 6.342, 2.14], [4.572, 7.809, 0.699], [0.917, 0.827, 2.579], [3.191, 2.275, 2.182], [6.246, 6.079, 6.894], [9.752, 8.803, 1.756], [8.398, 6.674, 8.171], [1.99, 1.244, 0.171], [10.317, 7.128, 3.624]], "Si": [[4.793, 7.344, 9.733], [8.938, 3.327, 2.683], [3.542, 8.738, 5.929], [8.674, 2.877, 7.27], [2.239, 1.023, 1.775], [1.044, 1.945, 6.773], [5.644, 7.843, 1.91], [8.77, 3.834, 10.126], [3.55, 3.501, 5.463], [5.052, 5.978, 5.797], [10.139, 9.896, 6.137], [7.67, 6.346, 9.636], [3.164, 9.071, 2.999], [0.487, 6.045, 10.11], [7.844, 5.919, 6.801], [8.403, 8.655, 0.803], [4.667, 10.054, 8.233], [0.363, 7.698, 2.231], [2.712, 1.788, 9.398], [10.112, 6.966, 5.203], [3.702, 3.738, 2.453], [3.234, 4.723, 10.187], [6.315, 4.994, 3.031]]}}, "run_times": ["a learned potential's quench at 7 K/ps in LAMMPS, 4 melts to a run, 4 runs (398 to 400 atoms): 3,841 to 3,998 s each on 4 vCPUs (AMD EPYC).", "a learned potential's quench of 6 small cells in LAMMPS (81 atoms): 230 s on 4 vCPUs (AMD EPYC).", "r²SCAN relaxation, 6 runs (79 to 81 atoms): 20 to 67 s each on 16 vCPUs (AMD EPYC, Intel Xeon).", "r²SCAN single point, 6 runs (79 to 81 atoms): 5 to 24 s each on 16 vCPUs (AMD EPYC, Intel Xeon).", "HSE06 single point, 6 runs (79 to 81 atoms): 13 to 41 s each on 16 vCPUs (AMD EPYC, Intel Xeon)."]}